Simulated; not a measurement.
{"property": "nucleation of a metal on a surface: a small cluster, flat against heaped", "metal": "Mn", "atoms": 6, "substrate": "monolayer MoSe₂", "series": ["Mn clusters on monolayer MoSe₂, by the number of atoms", "Clusters of 6 atoms on monolayer MoSe₂, by the metal", "Clusters of 6 Mn atoms, by the substrate"], "slab": "It's one free-standing layer. Its cell has 48 atoms.", "method": "Plane-wave PAW DFT, with a dipole correction, a 2×2 k-mesh and 0.03 eV of Gaussian smearing, from which the energies are extrapolated to none. r²SCAN+rVV10 (cutoff 510 eV) chose the structures. PBEsol (420 eV) and rev-vdW-DF2 (420 eV) relaxed those again wherever they give a value, with no wider search. Each of these has its own lattice constant. HSE06+D3(BJ) (420 eV) gives single points on r²SCAN+rVV10's structures. In the DFT code each final energy had a search for lower electronic states with collinear spins, which doesn't try every magnetic order. There is no spin–orbit, zero-point or thermal term, and no vibrations were calculated. The free atom is in each method's lowest state, which needn't be the real atom's.", "search": "The learned potentials PET-MAD-S v1.6.0 and PET-OMat-S v1.0.0 (with D3) and a third one relaxed 490 random, grown and altered starts, and any that split or came within 4.3 Å of its periodic image was dropped. r²SCAN+rVV10 at 450 eV on a 1×1 k-mesh shifted off Γ began to relax 21 of their low structures, and went on with 8, of which 4 had the full settings. A potential also chose some of the relaxations' steps, but every structure here ends on DFT's own forces (at most 0.06 eV/Å, or 0.08 in the other relaxed methods).", "definitions": "A cluster is heaped if an atom sits on top of others, or stands over 1.2 Å above one and clearly further from the slab, so an upright one counts. Any other is called flat, and can be tilted, puckered or even three-dimensional. Either may be a saddle. One under which a bond of the slab has parted counts apart, as reacted. Reactions, alloying and defects weren't searched for. But for their difference, the energies are of the lower of flat and heaped, and a positive binding is a gain.", "known_errors": "This method missed our own marks against measurements. In r²SCAN+rVV10, dimers' binding on metals had a median error of 47% (0.09 eV; always guessing the measured median gives 34%), too strong in 6 of 14, with the right sign in 10 of 11 changes over 0.1 eV. Lone atoms' binding, nearly all on metals, had a median error of 26% (0.53 eV; always guessing the measured median gives 15%), too strong in 21 of 26, with the right sign in 48 of 62 changes over 0.1 eV. Whether the flat cluster of six is the lower gave the observed wetting in 50 of 59 pairs, and wrongly said 'wets' in 9 and 'does not wet' in 0, while guessing that metals alone are wetted gets 50. No nitride, silica or passivated face was among these. A search of twice the effort from another seed, on 25 random pairs of this sort, ended over 0.1 eV lower for 8 of 129 structures and as much higher for 1 (by at most 1.2 eV, or 11% of that one's binding against free atoms). It found 6 forms that the first hadn't, and missed 3. With a denser mesh (and a metal one layer thicker) or a wider sheet, the binding per atom of 12 clusters of four against free atoms moved by at most 0.09 eV (2%). Heaped less flat moved by at most 0.11 eV (10% of its mean size), but for one case whose new search missed the lowest heap, by 2.0 eV.", "doubts": ["Some of these results are doubtful; see the notes after them."], "note": "Its flat form's atoms differ in height by 0.9 Å, so that form isn't a level layer.", "energies_eV": {"heaped less flat, for the whole cluster (positive if flat is lower)": {"r²SCAN+rVV10": -0.64, "PBEsol": -1.14, "rev-vdW-DF2": -0.99, "HSE06+D3(BJ)": -0.3}, "binding per atom, against lone adatoms": {"r²SCAN+rVV10": 0.89, "HSE06+D3(BJ)": 0.66}, "binding of the last atom, against a lone adatom": {"r²SCAN+rVV10": 1.32}, "binding per atom, against free atoms": {"r²SCAN+rVV10": 1.77, "PBEsol": 2.34, "rev-vdW-DF2": 1.89, "HSE06+D3(BJ)": 1.46}, "binding against two clusters, of 4 and 2 atoms": {"r²SCAN+rVV10": 1.87, "PBEsol": 2.76, "rev-vdW-DF2": 2.46, "HSE06+D3(BJ)": 1.23}, "binding against two clusters, of 3 and 3 atoms": {"r²SCAN+rVV10": 1.83, "PBEsol": 2.61, "rev-vdW-DF2": 2.31}}, "agreement_on_the_sign": {"heaped less flat, for the whole cluster (positive if flat is lower)": "all 4 methods agree", "binding per atom, against lone adatoms": "all 4 methods agree"}, "changes_of_form": ["The methods' values for the heaped cluster are of unlike magnetic states, whose atoms' moments sum to 8.1 μB in r²SCAN+rVV10, 5.4 μB in PBEsol, 5.6 μB in rev-vdW-DF2 and 0.4 μB in HSE06+D3(BJ)."], "structures_in_r²SCAN+rVV10": {"surface_cell_ang": [[13.22, 0.0], [6.61, 11.44]], "flat": {"shape": "three-dimensional", "raised_atoms": 0, "distances_between_neighbours_ang": [2.61, 2.62, 2.65, 2.68, 2.69, 2.71, 2.74, 2.8, 2.91], "each_atom's_nearest_in_the_slab_ang": ["Se 2.70", "Se 2.48, Se 2.62, Se 2.64", "Se 2.59", "Se 2.60", "Se 2.66", "Se 2.54, Se 2.58, Se 2.64"], "heights_over_the_clean_slab's_highest_atom_but_H_ang": [2.34, 1.7, 2.6, 2.47, 2.37, 1.74], "largest_move_of_a_slab_atom_but_H_ang": 0.13, "bader_charge_e": 2.02, "atoms'_Hirshfeld_moments_muB": [4.7, -4.1, -4.4, 4.7, 4.7, -4.3], "moment_of_the_cell_muB": 2.0, "highest_filled_and_lowest_empty_level_on_the_mesh_from_the_vacuum_eV": [-3.82, -3.7], "binding_within_the_cluster_lifted_off_and_frozen_eV": 6.11, "binding_of_that_frozen_cluster_to_the_slab_eV": 3.88, "distance_to_its_periodic_image_ang": 6.6, "atoms_from_its_middle_ang": ["Mn -3.44 0.63 0.14", "Mn -1.22 2.03 -0.50", "Mn -1.06 -0.45 0.40", "Mn 1.26 0.73 0.26", "Mn 1.07 -2.07 0.17", "Mn 3.38 -0.86 -0.47"], "nearest_slab_atoms_ang": ["Se 0.30 2.98 -2.22", "Se 1.81 0.13 -2.20", "Se 3.54 -2.81 -2.15", "Se -1.38 -0.03 -2.13", "Se -3.04 2.96 -2.14", "Se 5.20 0.08 -2.13", "Se 0.25 -2.78 -2.26", "Se -4.69 0.05 -2.18", "Mo -1.41 1.96 -3.85", "Mo 3.53 -0.87 -3.83"]}, "heaped": {"shape": "three-dimensional", "raised_atoms": 2, "distances_between_neighbours_ang": [2.63, 2.63, 2.64, 2.65, 2.65, 2.67, 2.67, 2.71, 2.84, 2.96, 3.05], "each_atom's_nearest_in_the_slab_ang": ["Se 2.58, Se 2.61, Se 2.62", "Se 2.60", "Se 2.52, Se 2.56, Se 2.60", "Se 3.91", "Se 4.08", "Se 2.52, Se 2.61, Se 2.84"], "heights_over_the_clean_slab's_highest_atom_but_H_ang": [1.76, 2.44, 1.71, 3.79, 3.93, 1.81], "largest_move_of_a_slab_atom_but_H_ang": 0.13, "bader_charge_e": 1.79, "atoms'_Hirshfeld_moments_muB": [-4.4, -4.4, -3.9, 4.6, 4.4, -4.5], "moment_of_the_cell_muB": -8.0, "highest_filled_and_lowest_empty_level_on_the_mesh_from_the_vacuum_eV": [-3.81, -3.56], "binding_within_the_cluster_lifted_off_and_frozen_eV": 7.26, "binding_of_that_frozen_cluster_to_the_slab_eV": 3.36, "distance_to_its_periodic_image_ang": 8.9, "atoms_from_its_middle_ang": ["Mn 2.15 -1.70 -0.81", "Mn -0.57 -1.24 -0.14", "Mn 0.44 1.17 -0.86", "Mn 1.46 -0.16 1.21", "Mn -0.96 0.91 1.36", "Mn -2.52 1.02 -0.76"], "nearest_slab_atoms_ang": ["Se -1.15 2.22 -2.50", "Se 0.43 -0.80 -2.50", "Se 2.16 2.15 -2.55", "Se -2.81 -0.82 -2.59", "Se 3.85 -0.73 -2.54", "Se 2.16 -3.65 -2.55", "Se -4.45 2.12 -2.54", "Mo 0.51 1.14 -4.24", "Mo 2.16 -1.70 -4.21"]}}, "states_in_HSE06+D3(BJ)": {"flat": {"moment_of_the_cell_muB": 2.0, "highest_filled_and_lowest_empty_level_on_the_mesh_from_the_vacuum_eV": [-3.7, -3.37]}, "heaped": {"moment_of_the_cell_muB": -2.0, "highest_filled_and_lowest_empty_level_on_the_mesh_from_the_vacuum_eV": [-3.73, -3.26]}, "clean slab": {"band_edges_from_the_vacuum_on_a_3x3_mesh_through_Gamma_eV": [-5.72, -3.81]}, "D3's_part_of_heaped_less_flat_which_can_jump_with_coordination_eV": 0.27}, "lone_adatom": {"binding_against_the_free_atom_eV": {"r²SCAN+rVV10": 0.88, "HSE06+D3(BJ)": 0.8}, "in_r²SCAN+rVV10": {"each_atom's_nearest_in_the_slab_ang": ["Se 2.61, Se 2.61, Se 2.62"], "heights_over_the_clean_slab's_highest_atom_but_H_ang": [1.75], "largest_move_of_a_slab_atom_but_H_ang": 0.08, "bader_charge_e": 0.67, "atoms'_Hirshfeld_moments_muB": [5.2], "moment_of_the_cell_muB": 5.0, "highest_filled_and_lowest_empty_level_on_the_mesh_from_the_vacuum_eV": [-3.9, -3.72]}}, "free_atom's_unpaired_electrons": {"r²SCAN+rVV10": 5.0, "PBEsol": 5.0, "rev-vdW-DF2": 5.0, "HSE06+D3(BJ)": 5.0}, "clean_slab_in_r²SCAN+rVV10": {"band_edges_from_the_vacuum_on_a_3x3_mesh_through_Gamma_eV": [-5.58, -4.01]}, "other_runs": "Those of the lone adatom, the clean slab and the other references are in this pair's record of two atoms, and each smaller cluster's in its own.", "notes_on_the_results": {"doubts": ["With 2, 3 and 5 Mn a reacted structure lies lower in r²SCAN+rVV10, so the intact ones that the energies use are only metastable.", "The program questioned the state or energy of the flat cluster of 5 in r²SCAN+rVV10 (unconfirmed_state), the flat cluster of 5 in rev-vdW-DF2 (unconfirmed_state), the flat cluster in HSE06+D3(BJ) (unconfirmed_state) and the heaped cluster in HSE06+D3(BJ) (dispersion_reference_change, unconfirmed_state)."]}, "run_times": ["relaxations with a learned potential, and not DFT, 5 runs (54 atoms): 1 to 16 s each on one shared H100.", "search for a cluster's structures on the learned potential PET-MAD-S v1.6.0 (54 atoms): 519 s on 8 vCPUs (AMD EPYC).", "search for a cluster's structures on the learned potential PET-OMat-S v1.0.0 (54 atoms): 275 s on 8 vCPUs (AMD EPYC).", "r²SCAN+rVV10 points of a first look at a cluster, in the DFT code, 9 runs (54 atoms): 13 to 20 s each on one H100.", "r²SCAN+rVV10 points of a first look at a cluster (first steps chosen on PET-MAD-S v1.6.0, corrected to them), in the DFT code, 8 runs (54 atoms): 22 to 26 s each on one H100.", "r²SCAN+rVV10 points of a first look at a cluster (first steps chosen on PET-OMat-S v1.0.0, corrected to them), in the DFT code, 4 runs (54 atoms): 19 to 20 s each on one H100.", "r²SCAN+rVV10 points that relax a cluster, in the DFT code, 6 runs (54 atoms): 15 to 28 s each on one H100.", "r²SCAN+rVV10 points that relax a cluster (first steps chosen on PET-OMat-S v1.0.0, corrected to them), in the DFT code, 2 runs (54 atoms): 20 to 21 s each on one H100.", "r²SCAN+rVV10 points that relax a cluster, with the search for lower states, in the DFT code, 3 runs (54 atoms): 45 to 120 s each on one H100.", "r²SCAN+rVV10 points that relax a cluster, with the search for lower states (first steps chosen on PET-OMat-S v1.0.0, corrected to them), in the DFT code (54 atoms): 120 s on one H100.", "PBEsol points that relax a cluster, with the search for lower states, in the DFT code (54 atoms): 44 s on one H100.", "rev-vdW-DF2 points that relax a cluster, with the search for lower states, in the DFT code (54 atoms): 51 s on one H100.", "HSE06+D3(BJ) single point of a cluster on its slab, with the search for lower states, in the DFT code, 2 runs (54 atoms): 195 to 214 s each on one H100.", "r²SCAN+rVV10 single points of a cluster lifted off its slab, with the search for lower states, in the DFT code, 2 runs (6 atoms): 26 to 29 s each on one H100.", "PBEsol points that relax a cluster, with the search for lower states (first steps chosen on PET-OMat-S v1.0.0, corrected to them), in the DFT code (54 atoms): 60 s on one H100.", "rev-vdW-DF2 points that relax a cluster, with the search for lower states (first steps chosen on PET-OMat-S v1.0.0, corrected to them), in the DFT code (54 atoms): 49 s on one H100."]}